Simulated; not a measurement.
{"formula": "La8Ni2Rh", "space_group": "C2/m", "property": "orbital make-up of the electronic states", "method": {"name": "r²SCAN, with Löwdin's projections of the states", "program": "our DFT code", "known_error": "In our tests on 61 crystals, our DFT code and VASP agreed within 0.05 eV on a centre and 1 point on a share nine times in ten, but another choice of orbitals often changes a share by 10 to 60% of itself, and typically moves a centre by 0.1 eV, or by 0.3 for an early metal's d and 0.7 for a metal's p."}, "notes": ["Our DFT code projects the states on free atoms' orbitals, made orthogonal by Löwdin's method, and our own script averages over energy, so counts and shares are approximate.", "A shell's centre is the mean energy of the middle 80% of its filled states, over all its element's atoms, and its marks are the means around their 10% and 90% points. Its count includes its share of the bonds, so a formally empty shell has one too.", "Energies are from the Fermi level, and states are counted down to −12 eV, or −17 for La 5d. A shell may have gaps between its marks, so its centre is a mean and needn't be a level. Weight in a distant band can pull a mark far out, and the centre too.", "Densities of states are of both spins, and are converged to about 5%, except beside narrow peaks and in dips. Those at the Fermi level are averaged over about 0.1 eV, so beside a steep edge they take in its tail.", "The rest of the states lies in shells that aren't named, such as most elements' outer s, or in no orbital, as between the atoms. Most metals' empty p shells aren't projected on, so their neighbours' counts and shares take in part of that weight.", "The d shell of La is wide enough to take in part of the neighbours' states, so its weight in the filled states and at the Fermi level can be too high.", "The f shell of La is empty in the free atom, so its count is mixed in from other states, and its weight in the filled states and at the Fermi level depends much on the projection."], "caution": "The crystal's structure or ground state is in some doubt; see the notes after the results.", "values": {"filled_shells": {"La 5d": {"electrons_per_atom": 2.2, "centre_eV": -1.36, "lower_mark_eV": -3.0, "upper_mark_eV": -0.2}, "La 4f": {"electrons_per_atom": 0.1, "centre_eV": -1.4, "lower_mark_eV": -3.0, "upper_mark_eV": -0.2}, "Rh 4d": {"electrons_per_atom": 8.3, "centre_eV": -2.94, "lower_mark_eV": -3.4, "upper_mark_eV": -2.5}, "Ni 3d": {"electrons_per_atom": 8.8, "centre_eV": -2.04, "lower_mark_eV": -2.4, "upper_mark_eV": -1.5}}, "states_at_the_fermi_level_per_eV_per_atom": 0.9, "mean_states_per_eV_per_atom_in_ranges_from_the_fermi_level": {"−1.5 to 0 eV": 0.96, "−0.3 to 0 eV": 1.04, "0 to 0.3 eV": 1.0, "0 to 1.5 eV": 1.4}, "shares_at_the_fermi_level_percent": {"La 5d": 73, "La 4f": 8, "Ni 3d": 4, "Rh 4d": 2, "the rest": 14}, "states_at_the_fermi_level_per_eV_per_atom_of_its_element": {"La 5d": 0.9, "La 4f": 0.096, "Rh 4d": 0.16, "Ni 3d": 0.22}}, "structure": {"cell": {"a": 19.227, "b": 3.927, "c": 9.217, "beta": 94.51}, "sites": [["La", "4i", 0.099, 0, 0.5459], ["La", "4i", 0.1556, 0, 0.9617], ["La", "4i", 0.2745, 0, 0.6699], ["La", "4i", 0.4867, 0, 0.7885], ["Rh", "2a", 0, 0, 0], ["Ni", "4i", 0.3306, 0, 0.2678]], "relaxed_in": "r²SCAN", "starting_structure": "a guess, made by putting other elements into a known structure and scaling its cell"}, "ground_state": {"method": "r²SCAN", "program": "our DFT code", "energy_above_hull_meV_per_atom": 39, "magnetic_order": "ferromagnetic", "kind_of_order_is_decided_in_this_method": false}, "notes_on_the_results": {"notes": ["Within 1.5 eV of the Fermi level the density of states, per eV and atom and averaged over about 0.1 eV, is highest (1.74) at +0.95 eV. Within 1.5 eV of the Fermi level it is lowest (0.53) at the lower end of that range.", "The remaining notes are on the crystal's structure and ground state.", "The magnetic order is undecided, since the lowest states are too close to rank with confidence. DFT often gives a metal weak moments that the real one lacks, so this one's may not be real."]}, "run_times": {"this_property": ["Our DFT code, r²SCAN single point with density of states, 2 runs (11 atoms, 324 k-points, 2,023-point k-mesh for the density of states, spin-polarised): 5.1 to 8.0 min each on 16 vCPUs (AMD EPYC)."]}}